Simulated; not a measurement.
{"formula": "Sr6ZnNb2O12", "space_group": "C2/m", "property": "infrared spectrum", "method": {"name": "r²SCAN, from the harmonic vibrations at Γ and the Born charges", "program": "dft", "known_error": "In our tests of r²SCAN on 200 measured infrared and Raman lines of 41 crystals, half of the frequencies were within 1.6% and nine in ten within 7%, soft ones worst, but no intensity was compared with a measurement."}, "notes": ["By symmetry, the optical modes are 17Ag + 10Bg, seen in Raman spectra alone; and 13Au + 20Bu, seen in infrared spectra alone.", "Only a few kinds of bond are examined in naming a mode's motion, so it may also stretch others.", "The lines are at their harmonic, transverse frequencies, and a negative one is imaginary. Stability away from Γ wasn't calculated. Intensities are areas, averaged over directions and for a mole of the formula as it's written. A relative one has the largest as 100, and is null where symmetry forbids the line. Brackets give the direction of the field that is absorbed. Only the main shares of the kinetic energy are given.", "The remaining notes are on the crystal's structure and ground state.", "The gap in r²SCAN is typically 20 to 30% too narrow, by our tests."], "caution": "Some of these results are doubtful; see the notes after them.", "values": {"infrared_active_lines": 33, "strongest_line_cm-1": null, "as_calculated_for_the_unstable_structure": {"strongest_line_cm-1": 321, "its_intensity_km_per_mol": 3022, "total_intensity_km_per_mol": 21992, "highest_polar_longitudinal_frequency_cm-1": 847, "lines": [{"frequency_cm-1": -38, "symmetry": "Bg", "relative_intensity": null, "raman_active": true, "kinetic_energy": "Sr 51%, O 49%"}, {"frequency_cm-1": 40, "symmetry": "Bu (⊥ b)", "relative_intensity": 0, "raman_active": false, "kinetic_energy": "Sr 43%, O 42%"}, {"frequency_cm-1": 43, "symmetry": "Au (∥ b)", "relative_intensity": 12, "raman_active": false, "kinetic_energy": "O 56%, Sr 41%"}, {"frequency_cm-1": 69, "symmetry": "Au (∥ b)", "relative_intensity": 4, "raman_active": false, "kinetic_energy": "O 54%, Sr 44%"}, {"frequency_cm-1": 81, "symmetry": "Ag", "relative_intensity": null, "raman_active": true, "kinetic_energy": "Sr 74%, O 18%"}, {"frequency_cm-1": 83, "symmetry": "Au (∥ b)", "relative_intensity": 6, "raman_active": false, "kinetic_energy": "O 70%, Sr 30%"}, {"frequency_cm-1": 87, "symmetry": "Bg", "relative_intensity": null, "raman_active": true, "kinetic_energy": "Sr 79%, O 17%"}, {"frequency_cm-1": 98, "symmetry": "Bg", "relative_intensity": null, "raman_active": true, "kinetic_energy": "Sr 84%"}, {"frequency_cm-1": 101, "symmetry": "Ag", "relative_intensity": null, "raman_active": true, "kinetic_energy": "Sr 85%"}, {"frequency_cm-1": 104, "symmetry": "Ag", "relative_intensity": null, "raman_active": true, "kinetic_energy": "Sr 94%"}, {"frequency_cm-1": 106, "symmetry": "Bu (⊥ b)", "relative_intensity": 15, "raman_active": false, "kinetic_energy": "Sr 64%, O 23%"}, {"frequency_cm-1": 117, "symmetry": "Bu (⊥ b)", "relative_intensity": 38, "raman_active": false, "kinetic_energy": "Sr 64%, O 34%"}, {"frequency_cm-1": 120, "symmetry": "Bu (⊥ b)", "relative_intensity": 5, "raman_active": false, "kinetic_energy": "Sr 58%, O 35%"}, {"frequency_cm-1": 123, "symmetry": "Au (∥ b)", "relative_intensity": 32, "raman_active": false, "kinetic_energy": "O 57%, Sr 37%"}, {"frequency_cm-1": 132, "symmetry": "Au (∥ b)", "relative_intensity": 7, "raman_active": false, "kinetic_energy": "Sr 67%, O 31%"}, {"frequency_cm-1": 138, "symmetry": "Ag", "relative_intensity": null, "raman_active": true, "kinetic_energy": "Sr 86%"}, {"frequency_cm-1": 142, "symmetry": "Bu (⊥ b)", "relative_intensity": 0, "raman_active": false, "kinetic_energy": "Sr 66%, Zn 20%"}, {"frequency_cm-1": 144, "symmetry": "Bg", "relative_intensity": null, "raman_active": true, "kinetic_energy": "Sr 57%, O 42%"}, {"frequency_cm-1": 148, "symmetry": "Bu (⊥ b)", "relative_intensity": 1, "raman_active": false, "kinetic_energy": "Sr 72%"}, {"frequency_cm-1": 155, "symmetry": "Ag", "relative_intensity": null, "raman_active": true, "kinetic_energy": "Sr 94%"}, {"frequency_cm-1": 172, "symmetry": "Ag", "relative_intensity": null, "raman_active": true, "kinetic_energy": "O 65%, Sr 28%"}, {"frequency_cm-1": 172, "symmetry": "Bg", "relative_intensity": null, "raman_active": true, "kinetic_energy": "O 81%"}, {"frequency_cm-1": 178, "symmetry": "Bu (⊥ b)", "relative_intensity": 5, "raman_active": false, "kinetic_energy": "Zn 45%, Sr 32%, O 21%"}, {"frequency_cm-1": 187, "symmetry": "Au (∥ b)", "relative_intensity": 24, "raman_active": false, "kinetic_energy": "O 42%, Zn 28%, Nb 20%"}, {"frequency_cm-1": 191, "symmetry": "Bu (⊥ b)", "relative_intensity": 28, "raman_active": false, "kinetic_energy": "O 37%, Sr 33%, Nb 25%"}, {"frequency_cm-1": 197, "symmetry": "Bu (⊥ b)", "relative_intensity": 11, "raman_active": false, "kinetic_energy": "O 44%, Sr 30%, Nb 16%"}, {"frequency_cm-1": 202, "symmetry": "Ag", "relative_intensity": null, "raman_active": true, "kinetic_energy": "Sr 88%"}, {"frequency_cm-1": 202, "symmetry": "Au (∥ b)", "relative_intensity": 19, "raman_active": false, "kinetic_energy": "O 55%, Zn 39%"}, {"frequency_cm-1": 207, "symmetry": "Ag", "relative_intensity": null, "raman_active": true, "kinetic_energy": "O 59%, Sr 25%, Nb 16%"}, {"frequency_cm-1": 213, "symmetry": "Bg", "relative_intensity": null, "raman_active": true, "kinetic_energy": "O 75%, Nb 19%"}, {"frequency_cm-1": 214, "symmetry": "Bu (⊥ b)", "relative_intensity": 19, "raman_active": false, "kinetic_energy": "Zn 56%, O 41%"}, {"frequency_cm-1": 228, "symmetry": "Au (∥ b)", "relative_intensity": 48, "raman_active": false, "kinetic_energy": "O 82%, Nb 16%"}, {"frequency_cm-1": 237, "symmetry": "Bg", "relative_intensity": null, "raman_active": true, "kinetic_energy": "O 91%"}, {"frequency_cm-1": 238, "symmetry": "Ag", "relative_intensity": null, "raman_active": true, "kinetic_energy": "Nb 57%, O 31%"}, {"frequency_cm-1": 246, "symmetry": "Bu (⊥ b)", "relative_intensity": 55, "raman_active": false, "kinetic_energy": "O 77%"}, {"frequency_cm-1": 257, "symmetry": "Au (∥ b)", "relative_intensity": 2, "raman_active": false, "kinetic_energy": "O 97%"}, {"frequency_cm-1": 259, "symmetry": "Ag", "relative_intensity": null, "raman_active": true, "kinetic_energy": "O 96%"}, {"frequency_cm-1": 295, "symmetry": "Au (∥ b)", "relative_intensity": 9, "raman_active": false, "kinetic_energy": "O 42%, Nb 27%, Zn 19%"}, {"frequency_cm-1": 316, "symmetry": "Bu (⊥ b)", "relative_intensity": 34, "raman_active": false, "kinetic_energy": "O 56%, Nb 28%"}, {"frequency_cm-1": 321, "symmetry": "Bu (⊥ b)", "relative_intensity": 100, "raman_active": false, "kinetic_energy": "O 51%, Nb 37%"}, {"frequency_cm-1": 325, "symmetry": "Ag", "relative_intensity": null, "raman_active": true, "kinetic_energy": "O 53%, Nb 44%"}, {"frequency_cm-1": 356, "symmetry": "Bg", "relative_intensity": null, "raman_active": true, "kinetic_energy": "O 76%, Nb 22%"}, {"frequency_cm-1": 362, "symmetry": "Bg", "relative_intensity": null, "raman_active": true, "kinetic_energy": "O 63%, Nb 32%"}, {"frequency_cm-1": 381, "symmetry": "Ag", "relative_intensity": null, "raman_active": true, "kinetic_energy": "O 86%"}, {"frequency_cm-1": 382, "symmetry": "Au (∥ b)", "relative_intensity": 0, "raman_active": false, "kinetic_energy": "O 99%"}, {"frequency_cm-1": 397, "symmetry": "Bu (⊥ b)", "relative_intensity": 0, "raman_active": false, "kinetic_energy": "O 96%"}, {"frequency_cm-1": 414, "symmetry": "Bu (⊥ b)", "relative_intensity": 5, "raman_active": false, "kinetic_energy": "O 99%"}, {"frequency_cm-1": 422, "symmetry": "Ag", "relative_intensity": null, "raman_active": true, "kinetic_energy": "O 89%"}, {"frequency_cm-1": 440, "symmetry": "Ag", "relative_intensity": null, "raman_active": true, "kinetic_energy": "O 93%"}, {"frequency_cm-1": 465, "symmetry": "Bu (⊥ b)", "relative_intensity": 0, "raman_active": false, "kinetic_energy": "O 94%"}, {"frequency_cm-1": 493, "symmetry": "Bu (⊥ b)", "relative_intensity": 58, "raman_active": false, "kinetic_energy": "O 98%", "motion": "stretches Nb–O"}, {"frequency_cm-1": 510, "symmetry": "Ag", "relative_intensity": null, "raman_active": true, "kinetic_energy": "O 91%", "motion": "stretches Nb–O"}, {"frequency_cm-1": 535, "symmetry": "Bu (⊥ b)", "relative_intensity": 8, "raman_active": false, "kinetic_energy": "O 99%", "motion": "stretches Nb–O"}, {"frequency_cm-1": 587, "symmetry": "Au (∥ b)", "relative_intensity": 65, "raman_active": false, "kinetic_energy": "O 99%", "motion": "stretches Nb–O"}, {"frequency_cm-1": 591, "symmetry": "Ag", "relative_intensity": null, "raman_active": true, "kinetic_energy": "O 99%", "motion": "stretches Nb–O"}, {"frequency_cm-1": 606, "symmetry": "Bg", "relative_intensity": null, "raman_active": true, "kinetic_energy": "O 91%", "motion": "stretches Nb–O"}, {"frequency_cm-1": 633, "symmetry": "Bu (⊥ b)", "relative_intensity": 87, "raman_active": false, "kinetic_energy": "O 93%", "motion": "stretches Nb–O"}, {"frequency_cm-1": 671, "symmetry": "Au (∥ b)", "relative_intensity": 27, "raman_active": false, "kinetic_energy": "O 96%", "motion": "stretches Nb–O"}, {"frequency_cm-1": 814, "symmetry": "Ag", "relative_intensity": null, "raman_active": true, "kinetic_energy": "O 94%", "motion": "stretches Nb–O"}, {"frequency_cm-1": 847, "symmetry": "Bu (⊥ b)", "relative_intensity": 0, "raman_active": false, "kinetic_energy": "O 100%", "motion": "stretches Nb–O"}]}}, "structure": {"cell": {"a": 16.893, "b": 5.642, "c": 6.949, "beta": 113.91}, "sites": [["Sr", "4i", 0.1093, 0, 0.7089], ["Sr", "4i", 0.2039, 0, 0.2942], ["Sr", "4i", 0.4505, 0, 0.7092], ["Zn", "2a", 0, 0, 0], ["Nb", "4i", 0.3358, 0, 0.0017], ["O", "4e", 0.25, 0.25, 0], ["O", "4i", 0.0574, 0, 0.3376], ["O", "4i", 0.2807, 0, 0.6826], ["O", "4i", 0.3864, 0, 0.317], ["O", "8j", 0.086, 0.2566, 0.0009]], "relaxed_in": "r²SCAN", "starting_structure": "a guess, made by putting other elements into another crystal's structure, and relaxing or resizing it with learned potentials"}, "ground_state": {"method": "r²SCAN", "program": "dft", "energy_above_hull_meV_per_atom": 0, "magnetic_order": "none"}, "notes_on_the_results": {"notes": ["The second strongest line, at 633 cm⁻¹, is 87% as strong as the strongest, so a small error could make them change places. No line or strength counts as a value, since the structure is unstable.", "The Born charges, as means over directions and each element's atoms, are 2.47 for Sr, 2.72 for Zn, 6.73 for Nb and −2.58 for O. A line's dipole needn't follow from the mean Born charges, since their principal values run from −5.69 to −1.45 for O.", "An imaginary frequency means that in r²SCAN the crystal would distort along that vibration. Moving the atoms along the vibration at 38i cm⁻¹ would lower the space group to P-1."]}, "run_times": {"this_property": ["r²SCAN DFPT Γ-point phonons, permittivity and Born charges with their ground state (21 atoms, 48 k-points, further k-points of its own for the field's response): 1.9 min on 16 vCPUs (Intel Xeon)."]}}